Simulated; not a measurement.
{"series": "Pairs of O on a site of N with a defect on a site of Ga in wurtzite GaN, at the charge 0", "what_changes": "the partner", "about": "These values are gathered from the members' own records, and the series may have further members that aren't given here. A pair of members is compared in the methods that have both. The methods disagree on it if two put it in opposite orders, each by more than any stated margin, and it's otherwise too close to tell if one is within that margin. Signs are counted likewise. A percentage is null where the mean size is within the margin. Agreement between methods doesn't show that they're right.", "quantities": [{"quantity": "the relaxation volume, in Å³", "methods_and_checks": ["Plane-wave PAW DFT, from supercells' stresses, with each method on its own lattice. Against measurements, and as a share of their mean size, HSE06 missed the volumes of 12 dopants in Si, Ge, GaAs and diamond by 20% on average, the pressure shifts of 16 levels in Si, Ge, GaAs and InP by 19%, and the traceless dipoles of 6 defects in Si and diamond by 26%, with every clear sign right. Most of those levels' shifts are largely the band's own. No other host was checked, and so no oxide or nitride."], "members": [{"member": "Be on a site of Ga", "HSE06": -5.9, "DD-r²SCAN": -5.8, "r²SCAN": -6.1}, {"member": "Cd on a site of Ga", "HSE06": 8.0, "DD-r²SCAN": 7.9, "r²SCAN": 8.1}, {"member": "Fe on a site of Ga", "HSE06": 2.7, "DD-r²SCAN": 2.7, "r²SCAN": 2.5}, {"member": "Ge on a site of Ga", "HSE06": 4.5, "DD-r²SCAN": 4.3, "r²SCAN": 4.7}, {"member": "Li on a site of Ga", "HSE06": 1.8, "DD-r²SCAN": 1.6, "r²SCAN": 0.7, "HSEsol": 1.5}, {"member": "Mg on a site of Ga", "HSE06": 2.4, "DD-r²SCAN": 2.3, "r²SCAN": 2.4}, {"member": "Mn on a site of Ga", "HSE06": 4.0, "DD-r²SCAN": 4.0, "r²SCAN": 3.7}, {"member": "Sn on a site of Ga", "HSE06": 9.8, "DD-r²SCAN": 9.7, "r²SCAN": 10.1}, {"member": "Zn on a site of Ga", "HSE06": 1.7, "DD-r²SCAN": 1.5, "r²SCAN": 1.5}, {"member": "a vacancy of Ga", "HSE06": 2.6, "DD-r²SCAN": 2.3, "r²SCAN": 1.4}], "agreement": {"margin": 0.7, "all methods": {"on_each_member's_sign": {"agree": 9, "disagree": 0, "too_close_to_tell": 1}, "on_each_pair's_order": {"agree": 36, "disagree": 0, "too_close_to_tell": 9}}, "DD-r²SCAN against HSE06": {"on_each_member's_sign": {"agree": 10, "disagree": 0}, "on_each_pair's_order": {"agree": 37, "disagree": 0, "too_close_to_tell": 8}, "mean_difference": -0.11, "mean_absolute_difference_as_percent_of_the_mean_size": 3.0, "mean_absolute_difference_in_changes_between_members_as_percent_of_their_mean_size": 3.1}, "r²SCAN against HSE06": {"on_each_member's_sign": {"agree": 9, "disagree": 0, "too_close_to_tell": 1}, "on_each_pair's_order": {"agree": 36, "disagree": 0, "too_close_to_tell": 9}, "mean_difference": -0.26, "mean_absolute_difference_as_percent_of_the_mean_size": 8.8, "mean_absolute_difference_in_changes_between_members_as_percent_of_their_mean_size": 12.4}}}]}